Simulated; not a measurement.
{"material": "Ia-3 Mg₃P₂(110) on F-43m AlAs(110)", "family": "junctions of semiconductors and insulators", "design": {"substrate": "AlAs", "film": "Mg3P2", "fit": 1}, "method": "One abrupt interface between two stoichiometric slabs in vacuum, at 0 K, with the film strained to the substrate. Indices are on the axes of each space group's standard setting. Each crystal was relaxed beforehand in r²SCAN+rVV10 in VASP. The learned potential PET-MAD ranked its faces and endings, and with D3 chose the arrangement, and but for magnetic metals and some other magnets set the film's thinning and inner displacements and each slab's far face, which DFT holds as they are. r²SCAN+rVV10 in our DFT code (PAW, 480 eV, dipole correction) relaxed up to 6 Å on each side of the interface, and the same atoms of each slab alone, for up to three pairs of endings. The values are those of the pair with the highest work of separation less the cost of its two cuts, which is the potential's less what the bare slabs gain in DFT. Band edges are those of the unstrained bulk crystals in HSE06, plus any spin–orbit shift from r²SCAN in VASP, lined up by the atoms' potentials in each slab's middle, and followed to the interface along any field there.", "check_against_measurements": {"summary": "The valence offsets were compared with published measurements on 103 pairs, whatever face was measured, and the conduction offsets on 40, many of them derived from measured gaps. They were 0.91 and 0.93 eV off (root mean square). Half of the valence offsets were within 0.38 eV, but 19 missed by over 1 eV, and the worst by 3.9 eV. Sorted afterwards, those with a face that is said to be made neutral by a partly filled plane, or with a warning of a field, did no better than predicting no change, and those with a gap of over 6 eV were about 1.2 eV off. The work and the dipole are unchecked. About a fifth of the library was added after this comparison: most of its magnets, ordered alloys and semimetals, every crystal of over 24 atoms, and those with Pr, Nd or a noble gas.", "properties": {"valence offset": {"bar": "missed, with a mean error in a change of 0.92 eV, against a bar of 0.35 and 1.76 for predicting no change", "least_change_taken_as_resolved": "0.95 eV"}, "conduction offset": {"bar": "missed, with a mean error in a change of 0.70 eV, against a bar of 0.35 and 1.42 for predicting no change", "least_change_taken_as_resolved": "0.95 eV"}}}, "known_limit": "Our DFT code often warns that a k-mesh, which is shifted off Γ, lacks the crystal's symmetry. For 107 bulk crystals with that warning, the HSE06 gaps were within 0.1 eV of VASP's. Its effect on the slabs is untested.", "warnings": ["Only those faces of Mg₃P₂ that have small cells were tried, so it may have one of lower energy.", "Nothing tests how far the two crystals would react in time, or whether this interface could be grown. Other faces, endings or oxygen contents can give very different values."], "caution": "Some of these results are doubtful; see the notes after them.", "substrate": {"formula": "AlAs", "space_group": "F-43m", "lattice_lengths_A": [5.667, 5.667, 5.667], "face": "(110)", "cells_in_the_ending": 1, "outer_planes_before_relaxing": "AlAs, AlAs at 2.0 Å", "on_the_relaxed_bare_face": "each element's outermost atom lies at a depth of 0.0 Å for As and 0.7 Å for Al", "hse06_gap_eV": 1.98, "r2scan_rvv10_gap_without_spin_orbit_coupling_eV": 1.76, "spin_orbit_coupling_included": true, "bare_ionisation_energy_eV": 5.74, "bare_electron_affinity_eV": 3.76}, "film": {"formula": "Mg3P2", "space_group": "Ia-3", "lattice_lengths_A": [11.969, 11.969, 11.969], "face": "(110)", "cells_in_the_ending": 1, "outer_planes_before_relaxing": "Mg₄P₃, Mg₂P at 0.4 Å, Mg₃P₃ at 2.2 Å, Mg₃P at 2.5 Å", "on_the_relaxed_bare_face": "each element's outermost atom lies at a depth of 0.0 Å for P and 0.3 Å for Mg", "note": "The lattice lengths are the unstrained crystal's, and the bare levels the strained film's.", "hse06_gap_eV": 2.23, "r2scan_rvv10_gap_without_spin_orbit_coupling_eV": 1.91, "spin_orbit_coupling_included": false, "bare_ionisation_energy_eV": 5.55, "bare_electron_affinity_eV": 3.32}, "fit": "2 cells of Mg₃P₂(110) on 9 of AlAs(110), with [001] along [1-1-4], in 204.4 Å² and 362 atoms; the film is strained by +0.4% and +0.4% in the plane and −0.2% along its normal", "values": {"valence_offset_eV": -0.86, "conduction_offset_eV": -0.61, "work_of_separation_J_per_m2": 0.89, "shortest_distance_across_A": 2.36, "interface_dipole_eV": -1.05, "alignment": "staggered (type II), with the lower conduction edge in Mg₃P₂ and the higher valence edge in AlAs"}, "standard_errors": {}, "definitions": {"valence_offset_eV": "The film's valence edge less the substrate's.", "conduction_offset_eV": "The film's conduction edge less the substrate's.", "work_of_separation_J_per_m2": "The energy to part the interface into two relaxed slabs, with the film still strained.", "shortest_distance_across_A": "The shortest distance between an atom of the substrate and one of the film.", "interface_dipole_eV": "How far joining raises the film's levels against the substrate's, from where a common vacuum level puts them."}, "search": ["the learned potential PET-MAD, with D3's dispersion, relaxed 64 placings of 2 pairs of endings, and has a work of separation of 0.93 J/m² for this one", "AlAs ends, before relaxing and in one cell of its face, in AlAs, AlAs at 2.0 Å", "Mg₃P₂ ends, before relaxing and in one cell of its face, in Mg₄P₃, Mg₂P at 0.4 Å, Mg₃P₃ at 2.2 Å, Mg₃P at 2.5 Å"], "other_endings": ["in the same DFT with Mg₃P₂ ending in Mg₃P₃, Mg₃P at 0.5 Å, Mg₄P₃ at 2.3 Å, Mg₂P at 2.5 Å, which ranks 0.13 J/m² behind: valence offset −0.61 eV, conduction offset −0.36 eV, dipole −0.89 eV and work of separation 0.76 J/m², with a bare ionisation energy of 5.46 eV for Mg₃P₂ and P–Al nearest across (its joined cell's furthest atom, of P, moved 0.85 Å)"], "bonding": "shortest distance across 2.36 Å (P–Al, the film's atom first); contacts within 1.17 times their covalent radii and 0.7 Å of both atoms' shortest: P–Al 3.9 per nm² at 2.36–2.54 Å, P–As 0.5 per nm² at 2.43 Å, Mg–As 5.4 per nm² at 2.54–2.91 Å, Mg–Al 2.0 per nm² at 2.73–3.04 Å", "structure": {"cell_A": [[4.007, 11.334, 0.0], [-16.029, 5.667, 0.0], [0.0, 0.0, 51.2]], "symbols": "Al As Al As Al As Al As Al As Al As Al As Al As Al As Al As Al As Al As Al As Al As Al As Al As Al As Al As Al As Al As Al As Al As Al As Al As Al As Al As Al As Al As Al As Al As Al As Al As Al As Al As Al As Al As Al As Al As Al As Al As Al As Al As Al As Al As Al As Al As Al As Al As Al As Al As Al As Al As Al As Al As Al As Al As Al As Al As Al As Al As Al As Al As Al As Al As Al As Al As Al As Al As Al As Al As Al As Al As Al As Al As Al As Al As Al As Al As Al As Al As Al As Mg Mg P Mg P P Mg P Mg Mg P Mg Mg Mg P P Mg Mg Mg P Mg Mg P Mg P P Mg P Mg Mg P Mg Mg Mg P P Mg Mg Mg P Mg Mg P Mg P P Mg P Mg Mg P Mg Mg Mg P P Mg Mg Mg P Mg Mg P Mg P P Mg P Mg Mg P Mg Mg Mg P P Mg Mg Mg P Mg Mg P Mg P P Mg P Mg Mg P Mg Mg Mg P P Mg Mg Mg P Mg Mg P Mg P P Mg P Mg Mg P Mg Mg Mg P P Mg Mg Mg P Mg Mg P Mg P P Mg P Mg Mg P Mg Mg Mg P P Mg Mg Mg P Mg Mg P Mg P P Mg P Mg Mg P Mg Mg Mg P P Mg Mg Mg P Mg Mg P Mg P P Mg P Mg Mg P Mg Mg Mg P P Mg Mg Mg P Mg Mg P Mg P P Mg P Mg Mg P Mg Mg Mg P P Mg Mg Mg P", "substrate_atoms": 162, "positions_from_the_learned_potential_A": [[-12.03, 5.24, 7.54], [-10.02, 9.75, 6.86], [-10.02, 8.52, 8.98], [-12.02, 7.09, 9.1], [-12.02, 5.65, 11.1], [-10.02, 9.89, 11.06], [-10.02, 8.5, 13.08], [-12.02, 7.08, 13.08], [-12.02, 5.67, 15.09], [-10.02, 9.92, 15.09], [-10.02, 8.5, 17.09], [-12.02, 7.08, 17.09], [-12.11, 5.61, 19.07], [-10.07, 9.92, 19.05], [-10.15, 8.33, 20.88], [-12.22, 7.01, 21.1], [-12.09, 5.21, 22.77], [-10.31, 9.52, 22.91], [-12.03, 10.91, 7.54], [-10.02, 15.41, 6.86], [-10.02, 14.18, 8.98], [-12.02, 12.76, 9.1], [-12.02, 11.32, 11.1], [-10.02, 15.56, 11.06], [-10.02, 14.17, 13.08], [-12.02, 12.75, 13.08], [-12.02, 11.33, 15.09], [-10.02, 15.58, 15.09], [-10.02, 14.17, 17.09], [-12.02, 12.75, 17.09], [-12.09, 11.31, 19.07], [-10.06, 15.48, 19.13], [-10.03, 13.9, 21.03], [-12.11, 12.62, 21.13], [-12.26, 11.03, 23.04], [-9.95, 15.05, 23.11], [-8.02, 5.24, 7.54], [-6.01, 9.75, 6.86], [-6.01, 8.52, 8.98], [-8.02, 7.09, 9.1], [-8.01, 5.65, 11.1], [-6.01, 9.89, 11.06], [-6.01, 8.5, 13.08], [-8.01, 7.08, 13.08], [-8.01, 5.67, 15.09], [-6.01, 9.92, 15.09], [-6.01, 8.5, 17.09], [-8.01, 7.08, 17.09], [-8.0, 5.6, 19.02], [-5.96, 10.02, 19.01], [-5.92, 8.56, 20.91], [-7.97, 7.2, 20.83], [-7.95, 6.26, 23.02], [-5.67, 9.8, 23.07], [-8.02, 10.91, 7.54], [-10.02, 4.08, 6.86], [-6.01, 14.18, 8.98], [-8.02, 12.76, 9.1], [-8.01, 11.32, 11.1], [-10.02, 4.22, 11.06], [-6.01, 14.17, 13.08], [-8.01, 12.75, 13.08], [-8.01, 11.33, 15.09], [-10.02, 4.25, 15.09], [-6.01, 14.17, 17.09], [-8.01, 12.75, 17.09], [-8.03, 11.3, 19.08], [-10.07, 4.22, 19.17], [-6.07, 14.04, 21.14], [-7.98, 12.48, 21.26], [-8.19, 10.7, 23.08], [-9.82, 4.47, 22.95], [-4.01, 5.24, 7.54], [-2.01, 9.75, 6.86], [-2.0, 8.52, 8.98], [-4.01, 7.09, 9.1], [-4.01, 5.65, 11.1], [-2.0, 9.89, 11.06], [-2.0, 8.5, 13.08], [-4.01, 7.08, 13.08], [-4.01, 5.67, 15.09], [-2.0, 9.92, 15.09], [-2.0, 8.5, 17.09], [-4.01, 7.08, 17.09], [-3.94, 5.66, 19.05], [-1.96, 10.0, 19.06], [-1.91, 8.7, 21.11], [-3.89, 7.24, 20.93], [-4.18, 6.12, 23.01], [-1.81, 10.21, 23.09], [-4.01, 10.91, 7.54], [-6.01, 4.08, 6.86], [-6.01, 2.85, 8.98], [-4.01, 12.76, 9.1], [-4.01, 11.32, 11.1], [-6.01, 4.22, 11.06], [-6.01, 2.83, 13.08], [-4.01, 12.75, 13.08], [-4.01, 11.33, 15.09], [-6.01, 4.25, 15.09], [-6.01, 2.83, 17.09], [-4.01, 12.75, 17.09], [-3.95, 11.39, 19.07], [-5.96, 4.26, 19.1], [-5.97, 3.0, 21.2], [-3.96, 12.88, 21.03], [-3.8, 11.6, 23.04], [-6.04, 4.51, 23.18], [-12.03, 16.57, 7.54], [-14.03, 9.75, 6.86], [-14.02, 8.52, 8.98], [-0.0, 1.43, 9.1], [-12.02, 16.99, 11.1], [-14.02, 9.89, 11.06], [-14.03, 8.5, 13.08], [-0.0, 1.42, 13.08], [-0.0, 0.0, 15.09], [-14.03, 9.92, 15.09], [-14.03, 8.5, 17.09], [0.0, 1.42, 17.09], [4.0, 11.34, 19.12], [-14.07, 9.89, 19.11], [-14.21, 8.5, 21.14], [-0.08, 1.33, 21.2], [-11.75, 16.71, 23.07], [-14.36, 9.83, 23.18], [-0.0, 5.24, 7.54], [2.0, 9.75, 6.86], [2.0, 8.52, 8.98], [-0.0, 7.09, 9.1], [0.0, 5.65, 11.1], [2.0, 9.89, 11.06], [2.0, 8.5, 13.08], [-0.0, 7.08, 13.08], [-0.0, 5.67, 15.09], [2.0, 9.92, 15.09], [2.0, 8.5, 17.09], [0.0, 7.08, 17.09], [0.0, 5.71, 19.11], [2.0, 9.94, 19.09], [2.03, 8.51, 21.07], [-0.01, 7.19, 21.1], [-0.13, 5.91, 23.18], [2.13, 9.82, 23.14], [-0.0, 10.91, 7.54], [-2.01, 4.08, 6.86], [-2.0, 2.85, 8.98], [-4.01, 1.43, 9.1], [0.0, 11.32, 11.1], [-2.0, 4.22, 11.06], [-2.0, 2.83, 13.08], [-4.01, 1.42, 13.08], [-0.0, 11.33, 15.09], [-2.0, 4.25, 15.09], [-2.0, 2.83, 17.09], [-4.01, 1.42, 17.09], [0.04, 11.41, 19.12], [-1.95, 4.24, 19.11], [-1.99, 2.96, 21.21], [-3.97, 1.56, 21.11], [0.34, 11.52, 23.1], [-2.1, 4.49, 23.2], [-12.21, 12.84, 44.2], [-8.4, 11.41, 44.21], [-6.1, 12.2, 44.34], [-10.0, 6.45, 43.94], [-9.82, 13.5, 44.12], [-11.89, 7.89, 44.19], [-13.72, 9.46, 43.91], [2.47, 9.24, 43.98], [-5.11, 7.06, 43.66], [-7.38, 14.17, 43.62], [-12.72, 11.29, 42.3], [-12.6, 6.48, 42.24], [-6.22, 10.96, 42.17], [-11.09, 9.21, 42.2], [-8.77, 10.21, 42.0], [-0.71, 7.51, 42.08], [-7.54, 8.02, 41.94], [-10.33, 12.31, 41.86], [1.86, 7.69, 41.9], [-5.01, 8.68, 41.81], [-1.19, 5.83, 40.18], [-13.42, 10.17, 40.12], [-12.03, 7.97, 40.09], [-11.29, 15.41, 39.94], [2.19, 9.3, 39.9], [-5.83, 12.15, 39.9], [-10.39, 6.09, 39.85], [-9.63, 13.5, 39.73], [-8.24, 11.28, 39.7], [-4.41, 10.0, 39.64], [-0.62, 7.13, 38.01], [-7.48, 8.11, 37.94], [-11.36, 9.07, 37.94], [1.93, 7.76, 37.89], [-12.93, 11.18, 37.8], [-4.91, 8.35, 37.81], [-10.61, 12.19, 37.72], [0.55, 4.86, 37.67], [-9.08, 15.05, 37.67], [-9.01, 10.09, 37.61], [-14.28, 7.12, 35.97], [-0.48, 8.54, 35.91], [-8.01, 6.55, 35.89], [-8.11, 11.64, 35.75], [-11.83, 7.9, 35.69], [-9.82, 13.57, 35.69], [-11.54, 15.5, 35.64], [0.38, 3.59, 35.49], [-13.16, 10.1, 35.47], [-9.38, 8.69, 35.42], [-4.63, 8.55, 33.78], [-10.58, 12.1, 33.72], [1.83, 8.12, 33.71], [-9.05, 14.96, 33.66], [-0.72, 7.46, 33.58], [-8.73, 10.3, 33.58], [0.46, 5.22, 33.49], [-12.3, 6.74, 33.44], [-6.16, 10.54, 33.44], [-13.02, 11.51, 33.38], [-9.23, 8.64, 31.74], [-5.4, 7.36, 31.69], [-10.01, 13.64, 31.67], [-13.29, 9.74, 31.52], [-5.82, 12.15, 31.47], [2.2, 9.32, 31.47], [-8.37, 11.74, 31.41], [-11.64, 7.84, 31.27], [-0.22, 8.45, 31.25], [-12.42, 12.84, 31.19], [-8.66, 9.91, 29.55], [0.53, 5.24, 29.47], [-9.26, 14.92, 29.6], [-6.12, 10.53, 29.52], [-4.96, 8.27, 29.3], [-12.94, 11.22, 29.29], [-12.57, 6.64, 29.23], [-7.49, 7.6, 29.2], [-11.11, 9.44, 29.26], [-1.02, 7.18, 29.2], [-12.14, 12.93, 27.61], [-8.55, 11.64, 27.75], [-6.14, 12.36, 27.78], [-10.07, 6.15, 27.14], [-9.78, 13.84, 27.38], [-11.77, 8.1, 27.13], [-13.53, 10.05, 26.99], [2.39, 9.28, 27.23], [-5.16, 7.23, 26.96], [-7.36, 14.47, 27.02], [-12.25, 11.79, 25.29], [-12.9, 6.66, 25.42], [-5.98, 11.62, 25.42], [-10.68, 9.68, 25.45], [-8.34, 10.72, 25.42], [-0.4, 7.18, 25.18], [-7.51, 8.04, 25.03], [-10.01, 13.04, 25.01], [1.99, 7.95, 25.04], [-4.81, 8.01, 24.52], [-6.2, 4.34, 44.2], [-2.38, 2.91, 44.21], [-0.08, 3.7, 44.34], [0.02, 9.28, 43.94], [-3.81, 5.0, 44.12], [-1.87, 10.72, 44.19], [-3.71, 12.29, 43.91], [-7.55, 6.41, 43.98], [-11.12, 15.56, 43.66], [-1.37, 5.67, 43.62], [-6.71, 2.79, 42.3], [-2.59, 9.31, 42.24], [-0.21, 2.46, 42.17], [-1.08, 12.04, 42.2], [-2.76, 1.71, 42.0], [-10.73, 4.68, 42.08], [2.48, 10.85, 41.94], [-4.32, 3.81, 41.86], [-8.16, 4.86, 41.9], [-15.03, 5.85, 41.81], [-7.2, 14.33, 40.18], [-3.41, 13.0, 40.12], [-2.02, 10.81, 40.09], [-5.28, 6.9, 39.94], [-7.83, 6.47, 39.9], [0.18, 3.65, 39.9], [-0.37, 8.92, 39.85], [-3.62, 5.0, 39.73], [-2.23, 2.78, 39.7], [-14.43, 7.17, 39.64], [-10.64, 4.3, 38.01], [2.54, 10.94, 37.94], [-1.34, 11.9, 37.94], [-8.09, 4.92, 37.89], [-6.91, 2.68, 37.8], [-14.93, 5.51, 37.81], [-4.59, 3.69, 37.72], [-5.46, 13.36, 37.67], [-3.06, 6.55, 37.67], [-3.0, 1.59, 37.61], [-4.26, 9.95, 35.97], [-10.49, 5.7, 35.91], [2.01, 9.39, 35.89], [-2.1, 3.14, 35.75], [-1.81, 10.74, 35.69], [-3.81, 5.07, 35.69], [-5.53, 7.0, 35.64], [-5.63, 12.09, 35.49], [-3.14, 12.94, 35.47], [0.64, 11.52, 35.42], [-14.65, 5.72, 33.78], [-4.57, 3.6, 33.72], [-8.18, 5.28, 33.71], [-3.04, 6.46, 33.66], [-10.73, 4.63, 33.58], [-2.72, 1.8, 33.58], [-5.55, 13.72, 33.49], [-2.28, 9.58, 33.44], [-0.15, 2.04, 33.44], [-7.01, 3.01, 33.38], [0.79, 11.48, 31.74], [-11.42, 15.86, 31.69], [-4.0, 5.14, 31.67], [-3.27, 12.58, 31.52], [0.19, 3.65, 31.47], [-7.82, 6.49, 31.47], [-2.35, 3.24, 31.41], [-1.62, 10.67, 31.27], [-10.24, 5.61, 31.25], [-6.41, 4.33, 31.19], [-2.65, 1.49, 29.52], [-5.46, 13.92, 29.61], [-3.35, 6.17, 29.47], [-0.09, 2.13, 29.42], [-14.88, 5.63, 29.42], [-6.86, 2.61, 29.32], [-2.63, 9.23, 29.38], [2.6, 10.6, 29.32], [-1.04, 12.05, 29.13], [-10.94, 4.61, 29.07], [-6.1, 4.41, 27.87], [-2.49, 2.76, 27.36], [0.03, 3.68, 27.38], [-0.07, 8.68, 27.36], [-3.8, 5.02, 27.11], [-2.0, 10.41, 27.28], [-3.7, 12.36, 27.41], [-7.58, 6.26, 26.99], [-11.2, 15.97, 27.11], [-1.31, 5.77, 27.0], [-3.91, 13.03, 24.92], [-2.38, 8.77, 25.14], [-0.1, 3.11, 24.87], [-1.68, 11.86, 25.31], [-3.42, 1.45, 25.16], [-10.97, 4.81, 25.06], [2.34, 11.1, 25.52], [-4.06, 3.81, 24.81], [-8.07, 4.3, 25.07], [-15.36, 6.37, 25.18]], "relaxed_positions_A": [[-12.03, 5.24, 7.54], [-10.02, 9.75, 6.86], [-10.02, 8.52, 8.98], [-12.02, 7.09, 9.1], [-12.02, 5.65, 11.1], [-10.02, 9.89, 11.06], [-10.02, 8.5, 13.08], [-12.02, 7.08, 13.08], [-12.02, 5.67, 15.09], [-10.02, 9.92, 15.09], [-10.02, 8.5, 17.09], [-12.02, 7.08, 17.09], [-12.1, 5.63, 19.13], [-10.07, 9.9, 19.07], [-10.18, 8.31, 20.93], [-12.16, 6.88, 21.27], [-11.83, 5.06, 23.12], [-10.31, 9.58, 22.94], [-12.03, 10.91, 7.54], [-10.02, 15.41, 6.86], [-10.02, 14.18, 8.98], [-12.02, 12.76, 9.1], [-12.02, 11.32, 11.1], [-10.02, 15.56, 11.06], [-10.02, 14.17, 13.08], [-12.02, 12.75, 13.08], [-12.02, 11.33, 15.09], [-10.02, 15.58, 15.09], [-10.02, 14.17, 17.09], [-12.02, 12.75, 17.09], [-12.08, 11.3, 19.09], [-10.04, 15.48, 19.15], [-9.97, 13.92, 21.1], [-12.08, 12.65, 21.15], [-12.26, 11.09, 23.07], [-9.89, 15.05, 23.2], [-8.02, 5.24, 7.54], [-6.01, 9.75, 6.86], [-6.01, 8.52, 8.98], [-8.02, 7.09, 9.1], [-8.01, 5.65, 11.1], [-6.01, 9.89, 11.06], [-6.01, 8.5, 13.08], [-8.01, 7.08, 13.08], [-8.01, 5.67, 15.09], [-6.01, 9.92, 15.09], [-6.01, 8.5, 17.09], [-8.01, 7.08, 17.09], [-8.0, 5.63, 19.05], [-5.95, 10.03, 18.99], [-5.92, 8.58, 20.89], [-7.96, 7.25, 20.84], [-8.0, 6.06, 22.93], [-5.67, 9.84, 23.05], [-8.02, 10.91, 7.54], [-10.02, 4.08, 6.86], [-6.01, 14.18, 8.98], [-8.02, 12.76, 9.1], [-8.01, 11.32, 11.1], [-10.02, 4.22, 11.06], [-6.01, 14.17, 13.08], [-8.01, 12.75, 13.08], [-8.01, 11.33, 15.09], [-10.02, 4.25, 15.09], [-6.01, 14.17, 17.09], [-8.01, 12.75, 17.09], [-8.03, 11.29, 19.09], [-10.06, 4.25, 19.03], [-5.95, 14.04, 20.93], [-7.91, 12.5, 21.24], [-8.17, 10.74, 23.09], [-9.66, 4.27, 22.65], [-4.01, 5.24, 7.54], [-2.01, 9.75, 6.86], [-2.0, 8.52, 8.98], [-4.01, 7.09, 9.1], [-4.01, 5.65, 11.1], [-2.0, 9.89, 11.06], [-2.0, 8.5, 13.08], [-4.01, 7.08, 13.08], [-4.01, 5.67, 15.09], [-2.0, 9.92, 15.09], [-2.0, 8.5, 17.09], [-4.01, 7.08, 17.09], [-3.94, 5.65, 19.06], [-1.91, 9.97, 19.06], [-1.9, 8.7, 21.13], [-3.89, 7.25, 20.93], [-4.25, 6.12, 23.0], [-1.83, 10.24, 23.12], [-4.01, 10.91, 7.54], [-6.01, 4.08, 6.86], [-6.01, 2.85, 8.98], [-4.01, 12.76, 9.1], [-4.01, 11.32, 11.1], [-6.01, 4.22, 11.06], [-6.01, 2.83, 13.08], [-4.01, 12.75, 13.08], [-4.01, 11.33, 15.09], [-6.01, 4.25, 15.09], [-6.01, 2.83, 17.09], [-4.01, 12.75, 17.09], [-3.9, 11.35, 19.05], [-5.96, 4.27, 19.1], [-5.94, 3.0, 21.2], [-3.87, 12.82, 20.97], [-3.83, 11.65, 23.06], [-6.04, 4.46, 23.21], [-12.03, 16.57, 7.54], [-14.03, 9.75, 6.86], [-14.02, 8.52, 8.98], [-0.0, 1.43, 9.1], [-12.02, 16.99, 11.1], [-14.02, 9.89, 11.06], [-14.03, 8.5, 13.08], [0.0, 1.42, 13.08], [0.0, 0.0, 15.09], [-14.03, 9.92, 15.09], [-14.03, 8.5, 17.09], [0.0, 1.42, 17.09], [4.02, 11.33, 19.14], [-14.05, 9.87, 19.14], [-14.11, 8.45, 21.19], [-0.03, 1.32, 21.23], [-11.69, 16.71, 23.14], [-14.34, 9.83, 23.22], [-0.0, 5.24, 7.54], [2.0, 9.75, 6.86], [2.0, 8.52, 8.98], [-0.0, 7.09, 9.1], [0.0, 5.65, 11.1], [2.0, 9.89, 11.06], [2.0, 8.5, 13.08], [0.0, 7.08, 13.08], [0.0, 5.67, 15.09], [2.0, 9.92, 15.09], [2.0, 8.5, 17.09], [0.0, 7.08, 17.09], [0.02, 5.7, 19.13], [2.02, 9.93, 19.09], [2.05, 8.53, 21.09], [0.01, 7.19, 21.13], [-0.13, 5.91, 23.21], [2.14, 9.85, 23.17], [-0.0, 10.91, 7.54], [-2.01, 4.08, 6.86], [-2.0, 2.85, 8.98], [-4.01, 1.43, 9.1], [0.0, 11.32, 11.1], [-2.0, 4.22, 11.06], [-2.0, 2.83, 13.08], [-4.01, 1.42, 13.08], [0.0, 11.33, 15.09], [-2.0, 4.25, 15.09], [-2.0, 2.83, 17.09], [-4.01, 1.42, 17.09], [0.06, 11.41, 19.13], [-1.94, 4.24, 19.13], [-1.95, 2.95, 21.24], [-3.93, 1.55, 21.12], [0.33, 11.54, 23.13], [-2.1, 4.5, 23.24], [-12.27, 12.91, 44.31], [-8.45, 11.49, 44.32], [-6.15, 12.27, 44.45], [-10.05, 6.52, 44.05], [-9.88, 13.57, 44.23], [-11.94, 7.96, 44.3], [-13.78, 9.53, 44.02], [2.42, 9.31, 44.09], [-5.17, 7.14, 43.78], [-7.43, 14.25, 43.73], [-12.78, 11.37, 42.41], [-12.66, 6.55, 42.35], [-6.28, 11.03, 42.28], [-11.15, 9.28, 42.31], [-8.82, 10.28, 42.11], [-0.77, 7.58, 42.19], [-7.59, 8.09, 42.05], [-10.38, 12.39, 41.97], [1.81, 7.76, 42.01], [-5.07, 8.75, 41.92], [-1.25, 5.9, 40.29], [-13.48, 10.24, 40.23], [-12.09, 8.05, 40.2], [-11.34, 15.48, 40.05], [2.13, 9.38, 40.02], [-5.88, 12.22, 40.01], [-10.44, 6.16, 39.96], [-9.69, 13.58, 39.84], [-8.29, 11.35, 39.81], [-4.46, 10.07, 39.75], [-0.68, 7.21, 38.12], [-7.53, 8.18, 38.06], [-11.41, 9.14, 38.05], [1.88, 7.83, 38.0], [-12.98, 11.25, 37.92], [-4.97, 8.42, 37.92], [-10.66, 12.26, 37.83], [0.5, 4.93, 37.78], [-9.13, 15.12, 37.78], [-9.07, 10.17, 37.72], [-14.33, 7.19, 36.08], [-0.53, 8.61, 36.02], [-8.06, 6.63, 36.0], [-8.16, 11.71, 35.86], [-11.88, 7.98, 35.8], [-9.88, 13.65, 35.8], [-11.6, 15.58, 35.75], [0.33, 3.66, 35.61], [-13.21, 10.18, 35.58], [-9.43, 8.76, 35.53], [-4.69, 8.62, 33.89], [-10.63, 12.17, 33.83], [1.78, 8.19, 33.83], [-9.1, 15.03, 33.78], [-0.77, 7.53, 33.69], [-8.78, 10.37, 33.69], [0.4, 5.29, 33.61], [-12.36, 6.81, 33.56], [-6.22, 10.61, 33.55], [-13.07, 11.58, 33.49], [-9.28, 8.71, 31.86], [-5.46, 7.43, 31.8], [-10.07, 13.71, 31.78], [-13.34, 9.82, 31.63], [-5.87, 12.23, 31.58], [2.14, 9.39, 31.58], [-8.42, 11.81, 31.53], [-11.69, 7.91, 31.38], [-0.28, 8.52, 31.36], [-12.48, 12.91, 31.3], [-8.7, 9.98, 29.68], [0.44, 5.3, 29.56], [-9.31, 14.97, 29.71], [-6.16, 10.61, 29.61], [-5.03, 8.33, 29.38], [-13.04, 11.31, 29.43], [-12.63, 6.72, 29.33], [-7.56, 7.66, 29.28], [-11.17, 9.58, 29.38], [-1.11, 7.24, 29.29], [-12.22, 12.96, 27.7], [-8.56, 11.63, 27.79], [-6.19, 12.45, 27.87], [-10.21, 6.26, 27.3], [-9.87, 13.79, 27.55], [-11.82, 8.3, 27.3], [-13.6, 10.14, 27.06], [2.34, 9.32, 27.28], [-5.28, 7.28, 26.98], [-7.52, 14.58, 27.2], [-12.27, 11.84, 25.35], [-13.01, 6.8, 25.68], [-6.01, 11.65, 25.51], [-10.7, 9.74, 25.5], [-8.32, 10.71, 25.45], [-0.43, 7.2, 25.23], [-7.66, 7.85, 24.96], [-10.02, 13.09, 25.1], [1.97, 7.98, 25.07], [-4.89, 8.05, 24.5], [-6.26, 4.41, 44.31], [-2.44, 2.99, 44.32], [-0.14, 3.77, 44.45], [-0.04, 9.35, 44.05], [-3.87, 5.07, 44.23], [-1.92, 10.8, 44.3], [-3.76, 12.37, 44.02], [-7.6, 6.48, 44.09], [-11.18, 15.64, 43.78], [-1.42, 5.74, 43.73], [-6.77, 2.87, 42.41], [-2.64, 9.38, 42.35], [-0.26, 2.53, 42.28], [-1.13, 12.11, 42.31], [-2.81, 1.78, 42.11], [-10.78, 4.75, 42.19], [2.43, 10.92, 42.05], [-4.37, 3.89, 41.97], [-8.21, 4.93, 42.01], [-15.08, 5.92, 41.92], [-7.26, 14.4, 40.29], [-3.46, 13.07, 40.23], [-2.07, 10.88, 40.2], [-5.33, 6.98, 40.05], [-7.88, 6.54, 40.02], [0.13, 3.72, 40.01], [-0.42, 9.0, 39.96], [-3.68, 5.08, 39.84], [-2.28, 2.85, 39.81], [-14.48, 7.24, 39.75], [-10.7, 4.37, 38.12], [2.48, 11.01, 38.06], [-1.4, 11.98, 38.05], [-8.14, 5.0, 38.0], [-6.97, 2.75, 37.92], [-14.99, 5.58, 37.92], [-4.65, 3.76, 37.83], [-5.51, 13.43, 37.78], [-3.12, 6.62, 37.78], [-3.06, 1.67, 37.72], [-4.32, 10.03, 36.08], [-10.55, 5.77, 36.02], [1.96, 9.46, 36.0], [-2.15, 3.21, 35.86], [-1.87, 10.81, 35.8], [-3.87, 5.15, 35.8], [-5.59, 7.07, 35.75], [-5.69, 12.16, 35.61], [-3.2, 13.01, 35.58], [0.58, 11.6, 35.53], [-14.7, 5.79, 33.89], [-4.62, 3.67, 33.83], [-8.24, 5.36, 33.83], [-3.09, 6.53, 33.78], [-10.79, 4.7, 33.69], [-2.77, 1.87, 33.69], [-5.61, 13.79, 33.61], [-2.34, 9.65, 33.56], [-0.2, 2.11, 33.55], [-7.06, 3.08, 33.49], [0.73, 11.55, 31.86], [-11.47, 15.94, 31.8], [-4.06, 5.21, 31.78], [-3.33, 12.65, 31.63], [0.14, 3.72, 31.58], [-7.88, 6.56, 31.58], [-2.41, 3.31, 31.53], [-1.68, 10.75, 31.38], [-10.29, 5.69, 31.36], [-6.47, 4.41, 31.3], [-2.69, 1.55, 29.63], [-5.5, 13.99, 29.7], [-3.45, 6.21, 29.52], [-0.13, 2.19, 29.51], [-14.93, 5.67, 29.5], [-6.89, 2.67, 29.41], [-2.7, 9.29, 29.47], [2.55, 10.64, 29.38], [-1.08, 12.1, 29.2], [-11.0, 4.67, 29.25], [-6.26, 4.44, 27.81], [-2.56, 2.8, 27.42], [-0.04, 3.73, 27.46], [-0.11, 8.71, 27.42], [-3.89, 5.05, 27.17], [-2.03, 10.45, 27.37], [-3.74, 12.39, 27.49], [-7.7, 6.34, 27.09], [-11.21, 15.96, 27.15], [-1.39, 5.81, 27.05], [-3.95, 13.03, 24.99], [-2.44, 8.76, 25.14], [-0.14, 3.14, 24.91], [-1.73, 11.86, 25.34], [-3.47, 1.46, 25.22], [-11.33, 5.0, 25.47], [2.3, 11.13, 25.56], [-4.1, 3.83, 24.84], [-8.81, 4.22, 25.04], [-15.43, 6.4, 25.25]], "largest_force_eV_per_A": 0.071}, "notes_on_the_results": {"warnings": ["The joined cell has rearranged, moving an atom of P in Mg₃P₂ by 1.8 Å, and another search could end elsewhere."]}, "run_times": ["structure search with the learned potential PET-MAD and D3 (362 atoms): 815 s on 16 vCPUs (Intel Xeon).", "r²SCAN+rVV10 potentials and edges of a bulk crystal in our DFT code, 2 runs (2 to 40 atoms): 4 to 16 s each on 16 vCPUs (AMD EPYC, Intel Xeon).", "HSE06 band edges of a bulk crystal in our DFT code, 2 runs (2 to 40 atoms): 6 to 53 s each on 16 vCPUs (AMD EPYC, Intel Xeon).", "r²SCAN+rVV10 relaxation of a slab in our DFT code, 5 runs (162 to 362 atoms): 170 to 3,247 s each on 16 vCPUs (AMD EPYC).", "r²SCAN+rVV10 single point of a slab in our DFT code, 5 runs (162 to 362 atoms): 105 to 506 s each on 16 vCPUs (AMD EPYC)."]}